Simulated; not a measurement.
{"material": "Fm-3m ErSb(100) on Pnma Mg₂SiO₄(100)", "family": "metals on semiconductors and insulators", "design": {"substrate": "Mg2SiO4", "film": "ErSb", "fit": 1}, "method": "One abrupt interface between two stoichiometric slabs in vacuum, at 0 K, with the film strained to the substrate. Indices are on the axes of each space group's standard setting. Each crystal was relaxed beforehand in r²SCAN+rVV10 in VASP. The learned potential PET-MAD ranked its faces and endings, and with D3 chose the arrangement, and but for magnetic metals and some other magnets set the film's thinning and inner displacements and each slab's far face, which DFT holds as they are. r²SCAN+rVV10 in our DFT code (PAW, 480 eV, dipole correction) relaxed up to 6 Å on each side of the interface, and the same atoms of each slab alone, for up to three pairs of endings. The values are those of the pair with the highest work of separation less the cost of its two cuts, which is the potential's less what the bare slabs gain in DFT. Band edges are those of the unstrained bulk crystals in HSE06, plus any spin–orbit shift from r²SCAN in VASP, lined up by the atoms' potentials in each slab's middle, and followed to the interface along any field there.", "check_against_measurements": {"summary": "The barriers were compared with published measurements on 249 pairs, whatever face was measured and with a pair's two barriers related by its measured gap, and were 0.45 eV off for electrons and 0.53 for holes (root mean square), with the largest misses on wide gaps. Their differences between two substrates under one metal beat predicting none, though for electrons only narrowly without the gaps of over 5 eV, but those between two metals on one substrate didn't: they were 0.44 eV off against 0.38, though 70% of those measured at 0.2 eV or more had the right sign. The works were compared with those of 62 pairs, mostly from liquid drops on ceramics or glass and then raised by 28% (the median by which the solid metals' calculated surface energies exceed their liquids' measured surface tensions), and were 0.76 J/m² too high on average, most of all on nitrides, SiC and diamond, and their differences were worse than predicting none (1.04 against 0.54 J/m²). The dipole is unchecked. Where two metals' barriers were calculated to differ by 0.65 eV or more, the measured difference was typically a third of that, so a ranking of metals is the calculation's, and may not hold in real contacts. The 25 electron barriers that were calculated at 0.6 eV or less, with 1.5 eV or more for holes, were 0.5 eV too low on average. About a fifth of the library was added after this comparison: most of its magnets, ordered alloys and semimetals, every crystal of over 24 atoms, and those with Pr, Nd or a noble gas. Eleven electron barriers with those metals, seven of them Cr's, were then 0.77 eV off, or 0.43 without Cr on BN, which was 2.2 eV too low. Three more were stopped unfinished.", "properties": {"electron barrier": {"bar": "missed, with an error in a change of substrate of 0.63 eV, against a bar of 0.40 and 1.31 for predicting no change", "least_change_taken_as_resolved": "0.65 eV"}, "hole barrier": {"bar": "missed, with an error in a change of substrate of 0.80 eV, against a bar of 0.40 and 1.71 for predicting no change", "least_change_taken_as_resolved": "0.8 eV"}}, "failed": {"a barrier's change between two metals on one substrate": "an error of 0.44 eV, against a bar of 0.40 and 0.38 for predicting no change", "work of separation": "an error in a change of 1.04 J/m², against a bar of 0.45 and 0.54 for predicting no change"}}, "known_limit": "Against measurements of liquid metals on crystals with a gap, this method's works of separation did worse than predicting no change. They are those of ideal, clean faces, and can be many times the measured ones, above all on diamond, SiC and nitrides. Where our DFT code holds a lanthanide's 4f shell in the core, it uses pslibrary's PAW files with an added f projector. That projector was set by agreement with VASP, so a repeat in VASP isn't wholly independent.", "warnings": ["The 4f electrons of Er are held in the core, as for a trivalent atom, by pslibrary's PAW files with an added f projector that was set by agreement with VASP.", "Only those faces of Mg₂SiO₄ that have small cells were tried, so it may have one of lower energy.", "Nothing tests how far the two crystals would react in time, or whether this interface could be grown. Other faces, endings or oxygen contents can give very different values."], "caution": "Some of these results are doubtful; see the notes after them.", "substrate": {"formula": "Mg2SiO4", "space_group": "Pnma", "lattice_lengths_A": [10.116, 5.941, 4.739], "face": "(100)", "cells_in_the_ending": 1, "outer_planes_before_relaxing": "Mg, O₂ at 0.6 Å, SiO at 1.3 Å, O at 1.7 Å", "on_the_relaxed_bare_face": "each element's outermost atom lies at a depth of 0.0 Å for Mg, 0.2 Å for O and 0.9 Å for Si", "hse06_gap_eV": 6.78, "r2scan_rvv10_gap_without_spin_orbit_coupling_eV": 5.67, "spin_orbit_coupling_included": false, "bare_ionisation_energy_eV": 6.57, "bare_electron_affinity_eV": -0.21}, "film": {"formula": "ErSb", "space_group": "Fm-3m", "lattice_lengths_A": [6.12, 6.12, 6.12], "face": "(100)", "cells_in_the_ending": 1, "outer_planes_before_relaxing": "ErSb, ErSb at 3.1 Å", "on_the_relaxed_bare_face": "each element's outermost atom lies at a depth of 0.0 Å for Sb and 0.3 Å for Er", "note": "The lattice lengths are the unstrained crystal's, and the bare levels the strained film's.", "bare_work_function_eV": 4.13}, "fit": "6 cells of ErSb(100) on 4 of Mg₂SiO₄(100), with [001] along [010], in 112.6 Å² and 272 atoms; the film is strained by +3.3% and −2.9% in the plane and +0.2% along its normal", "values": {"electron_barrier_eV": 2.59, "hole_barrier_eV": 4.19, "work_of_separation_J_per_m2": 0.81, "shortest_distance_across_A": 2.28, "interface_dipole_eV": 1.75}, "standard_errors": {}, "definitions": {"electron_barrier_eV": "The substrate's conduction edge less the Fermi level.", "hole_barrier_eV": "The Fermi level less the substrate's valence edge.", "work_of_separation_J_per_m2": "The energy to part the interface into two relaxed slabs, with the film still strained.", "shortest_distance_across_A": "The shortest distance between an atom of the substrate and one of the film.", "interface_dipole_eV": "How far joining raises the film's levels against the substrate's, from where a common vacuum level puts them."}, "search": ["the learned potential PET-MAD, with D3's dispersion, relaxed 32 placings, and has a work of separation of 0.79 J/m² for this one", "Mg₂SiO₄ ends, before relaxing and in one cell of its face, in Mg, O₂ at 0.6 Å, SiO at 1.3 Å, O at 1.7 Å", "ErSb ends, before relaxing and in one cell of its face, in ErSb, ErSb at 3.1 Å", "the potential has no spin, and was given Y in place of Er"], "other_endings": [], "bonding": "shortest distance across 2.28 Å (Er–O, the film's atom first); contacts within 1.17 times their covalent radii and 0.7 Å of both atoms' shortest: Er–O 3.6 per nm² at 2.28–2.40 Å, Sb–Mg 5.3 per nm² at 2.81–3.27 Å, Er–Mg 1.8 per nm² at 3.51 Å", "structure": {"cell_A": [[0.0, 5.941, 0.0], [-18.957, 0.0, 0.0], [0.0, 0.0, 44.8]], "symbols": "Mg O O Si O O Mg Mg O O Si O O Mg Mg O O Si O O Mg Mg O O Si O O Mg Mg O O Si O O Mg Mg O O Si O O Mg Mg O O Si O O Mg Mg O O Si O O Mg Mg O O Si O O Mg Mg O O Si O O Mg Mg O O Si O O Mg Mg O O Si O O Mg Mg O O Si O O Mg Mg O O Si O O Mg Mg O O Si O O Mg Mg O O Si O O Mg Mg O O Si O O Mg Mg O O Si O O Mg Mg O O Si O O Mg Mg O O Si O O Mg Mg O O Si O O Mg Mg O O Si O O Mg Mg O O Si O O Mg Mg O O Si O O Mg Mg O O Si O O Mg Mg O O Si O O Mg Mg O O Si O O Mg Mg O O Si O O Mg Mg O O Si O O Mg Mg O O Si O O Mg Mg O O Si O O Mg Mg O O Si O O Mg Er Sb Er Sb Er Sb Er Sb Er Sb Er Sb Er Sb Er Sb Er Sb Er Sb Er Sb Er Sb Er Sb Er Sb Er Sb Er Sb Er Sb Er Sb Er Sb Er Sb Er Sb Er Sb Er Sb Er Sb", "substrate_atoms": 224, "positions_from_the_learned_potential_A": [[-12.04, 4.46, 6.88], [-12.89, 0.15, 7.09], [-12.89, 2.82, 7.09], [-12.24, 1.49, 7.77], [-10.65, 1.49, 7.93], [-10.75, 4.46, 8.27], [-14.25, 2.93, 8.75], [-14.25, 0.05, 8.76], [-12.95, 1.49, 9.29], [-13.1, 4.46, 9.67], [-11.49, 4.46, 9.78], [-10.79, 5.75, 10.46], [-10.79, 3.16, 10.46], [-11.83, 1.49, 11.01], [-14.17, 4.46, 11.58], [-13.16, 0.19, 12.18], [-13.16, 2.78, 12.18], [-13.87, 1.49, 12.88], [-10.75, 1.49, 12.91], [-10.53, 4.46, 13.29], [-11.85, 2.97, 13.84], [-11.85, 0.0, 13.84], [-13.16, 1.49, 14.38], [-12.95, 4.46, 14.76], [-9.83, 4.46, 14.79], [-10.54, 5.75, 15.49], [-10.54, 3.16, 15.49], [-9.52, 1.49, 16.1], [-11.89, 4.46, 16.63], [-12.91, 0.19, 17.24], [-12.91, 2.78, 17.24], [-12.2, 1.49, 17.94], [-10.58, 1.49, 17.97], [-10.8, 4.46, 18.34], [-14.22, 2.97, 18.89], [-14.22, 0.0, 18.89], [-12.9, 1.49, 19.44], [-13.12, 4.46, 19.82], [-11.5, 4.46, 19.84], [-10.79, 5.75, 20.55], [-10.79, 3.16, 20.55], [-11.8, 1.47, 21.14], [-14.18, 4.45, 21.74], [-13.15, 0.17, 22.24], [-13.17, 2.76, 22.27], [-13.87, 1.45, 22.95], [-10.74, 1.4, 23.01], [-10.52, 4.25, 23.46], [-11.86, 2.9, 23.94], [-11.84, 5.81, 23.95], [-13.12, 1.4, 24.44], [-12.91, 4.32, 24.79], [-9.81, 4.39, 24.97], [-10.43, 5.81, 25.42], [-10.45, 3.14, 25.88], [-9.51, 1.42, 26.04], [-7.3, 4.46, 6.88], [-8.16, 0.15, 7.09], [-8.15, 2.82, 7.09], [-7.5, 1.49, 7.77], [-5.91, 1.49, 7.93], [-6.01, 4.46, 8.27], [-9.51, 2.93, 8.75], [-9.51, 0.05, 8.76], [-8.21, 1.49, 9.29], [-8.36, 4.46, 9.67], [-6.76, 4.46, 9.78], [-6.05, 5.75, 10.46], [-6.05, 3.16, 10.46], [-7.09, 1.49, 11.01], [-9.43, 4.46, 11.58], [-8.42, 0.19, 12.18], [-8.42, 2.78, 12.18], [-9.13, 1.49, 12.88], [-6.01, 1.49, 12.91], [-5.79, 4.46, 13.29], [-7.11, 2.97, 13.84], [-7.11, 0.0, 13.84], [-8.43, 1.49, 14.38], [-8.21, 4.46, 14.76], [-5.09, 4.46, 14.79], [-5.8, 5.75, 15.49], [-5.8, 3.16, 15.49], [-4.78, 1.49, 16.1], [-7.15, 4.46, 16.63], [-8.17, 0.19, 17.24], [-8.17, 2.78, 17.24], [-7.46, 1.49, 17.94], [-5.84, 1.49, 17.97], [-6.06, 4.46, 18.34], [-9.48, 2.97, 18.89], [-9.48, 0.0, 18.89], [-8.16, 1.49, 19.44], [-8.38, 4.46, 19.82], [-6.76, 4.46, 19.84], [-6.05, 5.75, 20.55], [-6.05, 3.16, 20.55], [-7.06, 1.46, 21.14], [-9.45, 4.37, 21.71], [-8.4, 0.07, 22.32], [-8.43, 2.66, 22.22], [-9.13, 1.38, 22.97], [-6.0, 1.45, 23.04], [-5.75, 4.23, 23.6], [-7.2, 2.96, 23.83], [-7.09, 5.83, 24.02], [-8.38, 1.46, 24.46], [-8.22, 4.35, 24.82], [-5.0, 4.44, 25.09], [-5.79, 5.79, 25.55], [-5.22, 3.21, 26.17], [-4.73, 1.34, 26.0], [-2.56, 4.46, 6.88], [-3.42, 0.15, 7.09], [-3.41, 2.82, 7.09], [-2.76, 1.49, 7.77], [-1.18, 1.49, 7.93], [-1.27, 4.46, 8.27], [-4.77, 2.93, 8.75], [-4.78, 0.05, 8.76], [-3.47, 1.49, 9.29], [-3.62, 4.46, 9.67], [-2.02, 4.46, 9.78], [-1.31, 5.75, 10.46], [-1.31, 3.16, 10.46], [-2.35, 1.49, 11.01], [-4.69, 4.46, 11.58], [-3.68, 0.19, 12.18], [-3.68, 2.78, 12.18], [-4.39, 1.49, 12.88], [-1.27, 1.49, 12.91], [-1.05, 4.46, 13.29], [-2.37, 2.97, 13.84], [-2.37, 0.0, 13.84], [-3.69, 1.49, 14.38], [-3.47, 4.46, 14.76], [-0.35, 4.46, 14.79], [-1.06, 5.75, 15.49], [-1.06, 3.16, 15.49], [-0.04, 1.49, 16.1], [-2.41, 4.46, 16.63], [-3.43, 0.19, 17.24], [-3.43, 2.78, 17.24], [-2.72, 1.49, 17.94], [-1.1, 1.49, 17.97], [-1.32, 4.46, 18.34], [-4.74, 2.97, 18.89], [-4.74, 0.0, 18.89], [-3.42, 1.49, 19.44], [-3.64, 4.46, 19.82], [-2.02, 4.46, 19.84], [-1.31, 5.75, 20.55], [-1.31, 3.16, 20.55], [-2.32, 1.5, 21.14], [-4.7, 4.46, 21.74], [-3.69, 0.21, 22.27], [-3.67, 2.8, 22.24], [-4.39, 1.52, 22.95], [-1.26, 1.57, 23.01], [-1.04, 4.66, 23.46], [-2.36, 3.1, 23.95], [-2.38, 0.08, 23.94], [-3.64, 1.57, 24.44], [-3.43, 4.59, 24.79], [-0.33, 4.52, 24.97], [-0.98, 5.77, 25.87], [-0.95, 3.1, 25.42], [-0.03, 1.55, 26.04], [-16.78, 4.46, 6.88], [-17.63, 0.15, 7.09], [-17.63, 2.82, 7.09], [-16.98, 1.49, 7.77], [-15.39, 1.49, 7.93], [-15.49, 4.46, 8.27], [-0.04, 2.93, 8.75], [-0.04, 0.05, 8.76], [-17.69, 1.49, 9.29], [-17.84, 4.46, 9.67], [-16.23, 4.46, 9.78], [-15.53, 5.75, 10.46], [-15.53, 3.16, 10.46], [-16.57, 1.49, 11.01], [-18.91, 4.46, 11.58], [-17.89, 0.19, 12.18], [-17.89, 2.78, 12.18], [-18.61, 1.49, 12.88], [-15.49, 1.49, 12.91], [-15.27, 4.46, 13.29], [-16.59, 2.97, 13.84], [-16.59, 0.0, 13.84], [-17.9, 1.49, 14.38], [-17.69, 4.46, 14.76], [-14.57, 4.46, 14.79], [-15.28, 5.75, 15.49], [-15.28, 3.16, 15.49], [-14.26, 1.49, 16.1], [-16.63, 4.46, 16.63], [-17.65, 0.19, 17.24], [-17.65, 2.78, 17.24], [-16.94, 1.49, 17.94], [-15.32, 1.49, 17.97], [-15.53, 4.46, 18.34], [0.0, 2.97, 18.89], [0.0, 0.0, 18.89], [-17.64, 1.49, 19.44], [-17.86, 4.46, 19.82], [-16.24, 4.46, 19.84], [-15.53, 5.75, 20.55], [-15.53, 3.16, 20.55], [-16.54, 1.51, 21.14], [-18.93, 4.54, 21.71], [-17.91, 0.31, 22.22], [-17.88, 2.9, 22.32], [-18.61, 1.59, 22.97], [-15.48, 1.52, 23.04], [-15.23, 4.68, 23.6], [-16.57, 3.08, 24.02], [-16.68, 0.02, 23.83], [-17.85, 1.51, 24.46], [-17.7, 4.56, 24.82], [-14.48, 4.47, 25.08], [-14.7, 5.7, 26.16], [-15.27, 3.13, 25.55], [-14.21, 1.63, 26.0], [-4.61, 5.93, 37.65], [-4.6, 2.96, 37.92], [-4.6, 2.96, 34.74], [-4.6, 5.93, 34.65], [-4.53, 0.06, 31.61], [-4.63, 3.03, 31.61], [-4.72, 3.22, 28.46], [-4.54, 0.22, 28.57], [-10.92, 5.93, 37.65], [-10.92, 2.96, 37.92], [-10.92, 2.96, 34.74], [-10.92, 5.93, 34.65], [-10.94, 0.02, 31.58], [-10.9, 3.0, 31.58], [-10.91, 3.22, 28.27], [-10.91, 0.21, 28.51], [-7.77, 2.96, 37.65], [-7.76, 5.93, 37.92], [-7.76, 5.93, 34.74], [-7.76, 2.96, 34.65], [-7.79, 2.95, 31.55], [-7.74, 5.92, 31.7], [-7.74, 5.9, 28.76], [-7.82, 2.91, 28.37], [-17.24, 5.93, 37.65], [-17.24, 2.96, 37.92], [-17.24, 2.96, 34.74], [-17.24, 5.93, 34.65], [-17.27, 0.01, 31.55], [-17.22, 2.98, 31.71], [-17.22, 3.01, 28.76], [-17.3, 0.05, 28.37], [-14.08, 2.96, 37.65], [-14.08, 5.93, 37.92], [-14.08, 5.93, 34.74], [-14.08, 2.96, 34.65], [-14.01, 2.9, 31.61], [-14.11, 5.87, 31.61], [-14.2, 5.69, 28.46], [-14.01, 2.75, 28.57], [-1.45, 2.96, 37.65], [-1.44, 5.93, 37.92], [-1.44, 5.93, 34.74], [-1.44, 2.96, 34.65], [-1.46, 2.93, 31.58], [-1.42, 5.9, 31.58], [-1.43, 5.68, 28.27], [-1.43, 2.75, 28.51]], "relaxed_positions_A": [[-12.04, 4.46, 6.88], [-12.89, 0.15, 7.09], [-12.89, 2.82, 7.09], [-12.24, 1.49, 7.77], [-10.65, 1.49, 7.93], [-10.75, 4.46, 8.27], [-14.25, 2.93, 8.75], [-14.25, 0.05, 8.76], [-12.95, 1.49, 9.29], [-13.1, 4.46, 9.67], [-11.49, 4.46, 9.78], [-10.79, 5.75, 10.46], [-10.79, 3.16, 10.46], [-11.83, 1.49, 11.01], [-14.17, 4.46, 11.58], [-13.16, 0.19, 12.18], [-13.16, 2.78, 12.18], [-13.87, 1.49, 12.88], [-10.75, 1.49, 12.91], [-10.53, 4.46, 13.29], [-11.85, 2.97, 13.84], [-11.85, 0.0, 13.84], [-13.16, 1.49, 14.38], [-12.95, 4.46, 14.76], [-9.83, 4.46, 14.79], [-10.54, 5.75, 15.49], [-10.54, 3.16, 15.49], [-9.52, 1.49, 16.1], [-11.89, 4.46, 16.63], [-12.91, 0.19, 17.24], [-12.91, 2.78, 17.24], [-12.2, 1.49, 17.94], [-10.58, 1.49, 17.97], [-10.8, 4.46, 18.34], [-14.22, 2.97, 18.89], [-14.22, 0.0, 18.89], [-12.9, 1.49, 19.44], [-13.12, 4.46, 19.82], [-11.5, 4.46, 19.84], [-10.79, 5.75, 20.55], [-10.79, 3.16, 20.55], [-11.8, 1.47, 21.14], [-14.19, 4.45, 21.75], [-13.15, 0.16, 22.24], [-13.17, 2.75, 22.27], [-13.87, 1.44, 22.96], [-10.74, 1.39, 23.01], [-10.52, 4.23, 23.48], [-11.86, 2.89, 23.94], [-11.84, 5.8, 23.95], [-13.12, 1.39, 24.44], [-12.91, 4.3, 24.78], [-9.82, 4.39, 25.0], [-10.43, 5.81, 25.43], [-10.45, 3.15, 25.93], [-9.5, 1.41, 26.06], [-7.3, 4.46, 6.88], [-8.16, 0.15, 7.09], [-8.15, 2.82, 7.09], [-7.5, 1.49, 7.77], [-5.91, 1.49, 7.93], [-6.01, 4.46, 8.27], [-9.51, 2.93, 8.75], [-9.51, 0.05, 8.76], [-8.21, 1.49, 9.29], [-8.36, 4.46, 9.67], [-6.76, 4.46, 9.78], [-6.05, 5.75, 10.46], [-6.05, 3.16, 10.46], [-7.09, 1.49, 11.01], [-9.43, 4.46, 11.58], [-8.42, 0.19, 12.18], [-8.42, 2.78, 12.18], [-9.13, 1.49, 12.88], [-6.01, 1.49, 12.91], [-5.79, 4.46, 13.29], [-7.11, 2.97, 13.84], [-7.11, 0.0, 13.84], [-8.43, 1.49, 14.38], [-8.21, 4.46, 14.76], [-5.09, 4.46, 14.79], [-5.8, 5.75, 15.49], [-5.8, 3.16, 15.49], [-4.78, 1.49, 16.1], [-7.15, 4.46, 16.63], [-8.17, 0.19, 17.24], [-8.17, 2.78, 17.24], [-7.46, 1.49, 17.94], [-5.84, 1.49, 17.97], [-6.06, 4.46, 18.34], [-9.48, 2.97, 18.89], [-9.48, 0.0, 18.89], [-8.16, 1.49, 19.44], [-8.38, 4.46, 19.82], [-6.76, 4.46, 19.84], [-6.05, 5.75, 20.55], [-6.05, 3.16, 20.55], [-7.06, 1.46, 21.14], [-9.46, 4.37, 21.72], [-8.4, 0.06, 22.32], [-8.43, 2.66, 22.23], [-9.13, 1.37, 22.98], [-6.0, 1.44, 23.04], [-5.76, 4.22, 23.62], [-7.21, 2.95, 23.85], [-7.1, 5.82, 24.02], [-8.38, 1.45, 24.47], [-8.22, 4.34, 24.83], [-5.0, 4.45, 25.1], [-5.8, 5.79, 25.55], [-5.17, 3.24, 26.21], [-4.74, 1.34, 26.0], [-2.56, 4.46, 6.88], [-3.42, 0.15, 7.09], [-3.41, 2.82, 7.09], [-2.76, 1.49, 7.77], [-1.18, 1.49, 7.93], [-1.27, 4.46, 8.27], [-4.77, 2.93, 8.75], [-4.78, 0.05, 8.76], [-3.47, 1.49, 9.29], [-3.62, 4.46, 9.67], [-2.02, 4.46, 9.78], [-1.31, 5.75, 10.46], [-1.31, 3.16, 10.46], [-2.35, 1.49, 11.01], [-4.69, 4.46, 11.58], [-3.68, 0.19, 12.18], [-3.68, 2.78, 12.18], [-4.39, 1.49, 12.88], [-1.27, 1.49, 12.91], [-1.05, 4.46, 13.29], [-2.37, 2.97, 13.84], [-2.37, 0.0, 13.84], [-3.69, 1.49, 14.38], [-3.47, 4.46, 14.76], [-0.35, 4.46, 14.79], [-1.06, 5.75, 15.49], [-1.06, 3.16, 15.49], [-0.04, 1.49, 16.1], [-2.41, 4.46, 16.63], [-3.43, 0.19, 17.24], [-3.43, 2.78, 17.24], [-2.72, 1.49, 17.94], [-1.1, 1.49, 17.97], [-1.32, 4.46, 18.34], [-4.74, 2.97, 18.89], [-4.74, 0.0, 18.89], [-3.42, 1.49, 19.44], [-3.64, 4.46, 19.82], [-2.02, 4.46, 19.84], [-1.31, 5.75, 20.55], [-1.31, 3.16, 20.55], [-2.33, 1.5, 21.14], [-4.71, 4.46, 21.75], [-3.69, 0.22, 22.27], [-3.67, 2.81, 22.24], [-4.39, 1.53, 22.96], [-1.26, 1.58, 23.01], [-1.04, 4.68, 23.48], [-2.36, 3.11, 23.95], [-2.39, 0.08, 23.94], [-3.64, 1.58, 24.44], [-3.44, 4.61, 24.78], [-0.34, 4.52, 25.0], [-0.97, 5.76, 25.93], [-0.95, 3.1, 25.43], [-0.02, 1.56, 26.06], [-16.78, 4.46, 6.88], [-17.63, 0.15, 7.09], [-17.63, 2.82, 7.09], [-16.98, 1.49, 7.77], [-15.39, 1.49, 7.93], [-15.49, 4.46, 8.27], [-0.04, 2.93, 8.75], [-0.04, 0.05, 8.76], [-17.69, 1.49, 9.29], [-17.84, 4.46, 9.67], [-16.23, 4.46, 9.78], [-15.53, 5.75, 10.46], [-15.53, 3.16, 10.46], [-16.57, 1.49, 11.01], [-18.91, 4.46, 11.58], [-17.89, 0.19, 12.18], [-17.89, 2.78, 12.18], [-18.61, 1.49, 12.88], [-15.49, 1.49, 12.91], [-15.27, 4.46, 13.29], [-16.59, 2.97, 13.84], [-16.59, 0.0, 13.84], [-17.9, 1.49, 14.38], [-17.69, 4.46, 14.76], [-14.57, 4.46, 14.79], [-15.28, 5.75, 15.49], [-15.28, 3.16, 15.49], [-14.26, 1.49, 16.1], [-16.63, 4.46, 16.63], [-17.65, 0.19, 17.24], [-17.65, 2.78, 17.24], [-16.94, 1.49, 17.94], [-15.32, 1.49, 17.97], [-15.53, 4.46, 18.34], [0.0, 2.97, 18.89], [0.0, 0.0, 18.89], [-17.64, 1.49, 19.44], [-17.86, 4.46, 19.82], [-16.24, 4.46, 19.84], [-15.53, 5.75, 20.55], [-15.53, 3.16, 20.55], [-16.54, 1.51, 21.14], [-18.94, 4.54, 21.72], [-17.91, 0.31, 22.23], [-17.88, 2.9, 22.32], [-18.61, 1.6, 22.98], [-15.48, 1.53, 23.04], [-15.24, 4.69, 23.62], [-16.58, 3.09, 24.02], [-16.69, 0.02, 23.85], [-17.86, 1.52, 24.47], [-17.7, 4.57, 24.83], [-14.47, 4.46, 25.1], [-14.65, 5.67, 26.21], [-15.28, 3.12, 25.55], [-14.21, 1.62, 26.0], [-4.59, 5.94, 37.58], [-4.58, 2.97, 37.86], [-4.58, 2.97, 34.68], [-4.58, 5.94, 34.58], [-4.53, 0.05, 31.58], [-4.61, 3.03, 31.58], [-4.71, 3.21, 28.44], [-4.53, 0.2, 28.56], [-10.91, 5.94, 37.58], [-10.9, 2.97, 37.86], [-10.9, 2.97, 34.68], [-10.9, 5.94, 34.58], [-10.94, 0.03, 31.55], [-10.9, 3.01, 31.55], [-10.9, 3.17, 28.28], [-10.89, 0.17, 28.48], [-7.75, 2.97, 37.58], [-7.74, 5.94, 37.86], [-7.74, 5.94, 34.68], [-7.74, 2.97, 34.58], [-7.77, 2.96, 31.54], [-7.73, 5.93, 31.64], [-7.73, 5.92, 28.73], [-7.8, 2.94, 28.4], [-17.23, 5.94, 37.58], [-17.22, 2.97, 37.86], [-17.22, 2.97, 34.68], [-17.22, 5.94, 34.58], [-17.25, 0.0, 31.54], [-17.21, 2.97, 31.64], [-17.21, 2.99, 28.73], [-17.28, 0.03, 28.4], [-14.07, 2.97, 37.58], [-14.06, 5.94, 37.86], [-14.06, 5.94, 34.68], [-14.06, 2.97, 34.58], [-14.0, 2.91, 31.58], [-14.08, 5.88, 31.58], [-14.18, 5.7, 28.44], [-14.01, 2.76, 28.56], [-1.43, 2.97, 37.58], [-1.43, 5.94, 37.86], [-1.42, 5.94, 34.68], [-1.42, 2.97, 34.58], [-1.46, 2.94, 31.55], [-1.42, 5.9, 31.55], [-1.42, 5.74, 28.28], [-1.41, 2.8, 28.48]], "largest_force_eV_per_A": 0.029}, "notes_on_the_results": {"warnings": ["ErSb has few states at its Fermi level, which its faces, strain or doping can therefore move, and it's calculated without spin–orbit coupling."]}, "run_times": ["structure search with the learned potential PET-MAD and D3 (272 atoms): 595 s on 16 vCPUs (Intel Xeon).", "r²SCAN+rVV10 potentials and edges of a bulk crystal in our DFT code (28 atoms): 7 s on 16 vCPUs (Intel Xeon).", "HSE06 band edges of a bulk crystal in our DFT code (28 atoms): 14 s on 16 vCPUs (Intel Xeon).", "r²SCAN+rVV10 relaxation of a slab in our DFT code, 3 runs (48 to 272 atoms): 141 to 1,133 s each on 16 vCPUs (AMD EPYC).", "r²SCAN+rVV10 single point of a slab in our DFT code, 2 runs (224 to 272 atoms): 244 to 1,007 s each on 60 vCPUs (Intel Xeon).", "r²SCAN+rVV10 single point of a slab in our DFT code (48 atoms): 124 s on 16 vCPUs (AMD EPYC)."]}